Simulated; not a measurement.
{"title": "A surface atom desorbs with its end groups (the surface: bare InP(110); the earlier steps: 3 × HBr on one In; what leaves with it: Br₃; the atom: In)", "sort": "a surface atom desorbs with its end groups", "series": [{"series": "A surface atom desorbs with its end groups (the earlier steps: 3 × HBr on one cation; what leaves with it: Br₃)", "what_changes": "the surface and its site", "here": "bare InP(110); In"}, {"series": "A surface atom desorbs with its end groups (the surface: bare InP(110); the earlier steps: 3 × HX on one In; what leaves with it: X₃; the atom: In)", "what_changes": "the halogen X", "here": "Br"}], "method": "The structures were to be converged with r²SCAN+rVV10 on a slab, in the DFT code, after any search for them with a learned potential.", "no_result": "The step wasn't searched, since the product of the earlier step *InBr + *P + HBr(g) → *InBr–Br + *P–H rearranged as it relaxed. ", "run_times": ["search for the lowest product with the learned potential PET-MAD and D3(BJ), 3 runs (62 to 64 atoms): 102 to 175 s each on 16 vCPUs (AMD EPYC).", "r²SCAN+rVV10 relaxation, with the learned potential PET-MAD choosing the steps, 7 runs (60 to 64 atoms): 28 to 406 s each on 16 vCPUs (AMD EPYC, Intel Xeon).", "r²SCAN+rVV10 single point, with a search for lower electronic states, 7 runs (60 to 64 atoms): 65 to 210 s each on 16 vCPUs (AMD EPYC, Intel Xeon).", "r²SCAN+rVV10 relaxation of a molecule in the DFT code, with the learned potential PET-MAD choosing the steps (2 atoms): 11 s on 8 vCPUs (AMD EPYC).", "r²SCAN+rVV10 single point of a molecule in the DFT code, with a search for lower electronic states (2 atoms): 13 s on 8 vCPUs (AMD EPYC)."]}